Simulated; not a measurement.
{"property": "nucleation of a metal on a surface: a small cluster, flat against heaped", "metal": "Ir", "atoms": 6, "substrate": "α-cristobalite SiO₂(101) with 4.9 single silanols per nm²", "series": ["Ir clusters on α-cristobalite SiO₂(101) with 4.9 single silanols per nm², by the number of atoms", "Clusters of 6 atoms on α-cristobalite SiO₂(101) with 4.9 single silanols per nm², by the metal", "Clusters of 6 Ir atoms, by the substrate"], "slab": "The slab was cut from the bulk crystal, with two sheets of tetrahedra. Its lowest layers are held at the bulk's places, and their cut bonds are capped with H. Its top was annealed with the learned potential PET-MAD-S 1.6, and r²SCAN+rVV10 then chose among several forms. Its cell has 112 atoms.", "method": "Plane-wave PAW DFT, with a dipole correction, a 2×2 k-mesh and 0.03 eV of Gaussian smearing, from which the energies are extrapolated to none. r²SCAN+rVV10 (cutoff 570 eV) chose the structures. PBEsol (510 eV) and rev-vdW-DF2 (510 eV) relaxed those again wherever they give a value, with no wider search. All are on r²SCAN+rVV10's lattice. HSE06+D3(BJ) (510 eV) gives single points on r²SCAN+rVV10's structures. In the DFT code each final energy had a search for lower electronic states with collinear spins, which doesn't try every magnetic order. There is no spin–orbit, zero-point or thermal term, and no vibrations were calculated. The free atom is in each method's lowest state, which needn't be the real atom's.", "search": "The learned potentials PET-MAD-S v1.6.0 and PET-OMat-S v1.0.0 (with D3) and a third one relaxed 530 random, grown and altered starts, and any that split or came within 4.3 Å of its periodic image was dropped. r²SCAN+rVV10 at 450 eV on a 1×1 k-mesh shifted off Γ began to relax 19 of their low structures, and went on with 7, of which 4 had the full settings. A potential also chose some of the relaxations' steps, but every structure here ends on DFT's own forces (at most 0.06 eV/Å, or 0.08 in the other relaxed methods).", "definitions": "A cluster is heaped if an atom sits on top of others, or stands over 1.2 Å above one and clearly further from the slab, so an upright one counts. Any other is called flat, and can be tilted, puckered or even three-dimensional. Either may be a saddle. One under which a bond of the slab has parted counts apart, as reacted. Reactions, alloying and defects weren't searched for. But for their difference, the energies are of the lower of flat and heaped, and a positive binding is a gain.", "known_errors": "This method missed our own marks against measurements. In r²SCAN+rVV10, dimers' binding on metals had a median error of 47% (0.09 eV; always guessing the measured median gives 34%), too strong in 6 of 14, with the right sign in 10 of 11 changes over 0.1 eV. Lone atoms' binding, nearly all on metals, had a median error of 26% (0.53 eV; always guessing the measured median gives 15%), too strong in 21 of 26, with the right sign in 48 of 62 changes over 0.1 eV. Whether the flat cluster of six is the lower gave the observed wetting in 50 of 59 pairs, and wrongly said 'wets' in 9 and 'does not wet' in 0, while guessing that metals alone are wetted gets 50. No nitride, silica or passivated face was among these. A search of twice the effort from another seed, on 25 random pairs of this sort, ended over 0.1 eV lower for 8 of 129 structures and as much higher for 1 (by at most 1.2 eV, or 11% of that one's binding against free atoms). It found 6 forms that the first hadn't, and missed 3. With a denser mesh (and a metal one layer thicker) or a wider sheet, the binding per atom of 12 clusters of four against free atoms moved by at most 0.09 eV (2%). Heaped less flat moved by at most 0.11 eV (10% of its mean size), but for one case whose new search missed the lowest heap, by 2.0 eV.", "doubts": ["Some of these results are doubtful; see the notes after them."], "note": "Its flat form's atoms differ in height by 1.3 Å, so that form isn't a level layer.", "energies_eV": {"heaped less flat, for the whole cluster (positive if flat is lower)": {"r²SCAN+rVV10": -1.01, "HSE06+D3(BJ)": -1.07}, "binding per atom, against lone adatoms": {"r²SCAN+rVV10": 3.0, "PBEsol": 2.99, "rev-vdW-DF2": 3.08, "HSE06+D3(BJ)": 2.71}, "binding of the last atom, against a lone adatom": {"r²SCAN+rVV10": 4.52, "PBEsol": 4.95, "rev-vdW-DF2": 4.61}, "energy per atom over the bulk metal": {"r²SCAN+rVV10": 3.26, "PBEsol": 3.27, "rev-vdW-DF2": 3.1}, "binding per atom, against free atoms": {"r²SCAN+rVV10": 4.32, "PBEsol": 5.11, "rev-vdW-DF2": 4.61, "HSE06+D3(BJ)": 3.8}, "binding against two clusters, of 4 and 2 atoms": {"r²SCAN+rVV10": 4.64, "PBEsol": 5.31, "rev-vdW-DF2": 4.69, "HSE06+D3(BJ)": 4.17}, "binding against two clusters, of 3 and 3 atoms": {"r²SCAN+rVV10": 5.02, "PBEsol": 6.08, "rev-vdW-DF2": 5.48}}, "agreement_on_the_sign": {"heaped less flat, for the whole cluster (positive if flat is lower)": "all 2 methods agree", "binding per atom, against lone adatoms": "all 4 methods agree"}, "changes_of_form": ["In PBEsol the flat cluster reacted with the surface.", "In rev-vdW-DF2 the flat cluster became heaped."], "reacted_over_the_lowest_intact_in_r²SCAN+rVV10_eV": -1.06, "structures_in_r²SCAN+rVV10": {"surface_cell_ang": [[12.86, 0.0], [-2.05, 12.69]], "flat": {"shape": "three-dimensional", "raised_atoms": 0, "distances_between_neighbours_ang": [2.3, 2.33, 2.35, 2.36, 2.37, 2.38, 2.49, 2.55, 3.28], "each_atom's_nearest_in_the_slab_ang": ["H 2.05", "H 2.27, O 2.35", "O 3.08, H 3.39", "O 2.16", "O 2.31", "O 2.16"], "heights_over_the_clean_slab's_highest_atom_but_H_ang": [2.2, 0.91, 1.36, 1.18, 1.03, 1.0], "largest_move_of_a_slab_atom_but_H_ang": 0.59, "bader_charge_e": 0.06, "atoms'_Hirshfeld_moments_muB": [0.1, -0.1, 0.3, -0.2, -0.8, 0.8], "moment_of_the_cell_muB": 0.0, "highest_filled_and_lowest_empty_level_on_the_mesh_from_the_vacuum_eV": [-4.65, -4.06], "binding_within_the_cluster_lifted_off_and_frozen_eV": 22.31, "binding_of_that_frozen_cluster_to_the_slab_eV": 2.6, "distance_to_its_periodic_image_ang": 7.4, "atoms_from_its_middle_ang": ["Ir 1.40 1.53 0.92", "Ir -0.71 1.22 -0.37", "Ir 0.57 -0.74 0.08", "Ir -1.41 -2.02 -0.10", "Ir -2.63 -0.04 -0.25", "Ir 2.78 0.05 -0.28"], "nearest_slab_atoms_ang": ["H 1.11 2.46 -0.88", "O -1.31 -3.87 -1.20", "O 4.33 -0.92 -1.45", "O -4.75 -0.24 -1.15", "O 0.48 2.75 -1.69", "Si -1.18 -2.83 -2.53", "H 4.76 -1.59 -0.91", "H 3.46 2.57 -0.70", "H -4.94 -1.19 -1.15", "O -3.57 1.52 -2.61", "H -1.13 -4.83 -1.20", "O 0.15 -1.93 -2.72", "Si 0.43 1.93 -3.12", "O -2.54 -2.09 -3.00", "O -1.09 1.61 -3.57", "Si -4.77 0.45 -2.67", "O 1.23 0.54 -3.19", "Si 4.14 -1.33 -3.06"]}, "heaped": {"shape": "three-dimensional", "raised_atoms": 3, "distances_between_neighbours_ang": [2.34, 2.35, 2.36, 2.37, 2.39, 2.41, 2.41, 2.46, 2.59], "each_atom's_nearest_in_the_slab_ang": ["O 3.70", "O 2.16", "O 2.01", "O 2.18", "H 4.24", "H 3.78"], "heights_over_the_clean_slab's_highest_atom_but_H_ang": [2.16, 1.1, 0.27, 1.37, 3.45, 2.33], "largest_move_of_a_slab_atom_but_H_ang": 0.97, "bader_charge_e": -0.02, "atoms'_Hirshfeld_moments_muB": [1.5, 0.6, -0.1, 0.2, 0.2, -0.4], "moment_of_the_cell_muB": 2.0, "highest_filled_and_lowest_empty_level_on_the_mesh_from_the_vacuum_eV": [-4.56, -3.98], "binding_within_the_cluster_lifted_off_and_frozen_eV": 23.89, "binding_of_that_frozen_cluster_to_the_slab_eV": 2.02, "distance_to_its_periodic_image_ang": 9.8, "atoms_from_its_middle_ang": ["Ir 1.74 -0.39 0.38", "Ir 0.90 1.51 -0.68", "Ir -1.08 0.06 -1.51", "Ir -0.12 -1.79 -0.41", "Ir -0.28 -0.63 1.67", "Ir -1.16 1.24 0.55"], "nearest_slab_atoms_ang": ["O -1.48 0.68 -3.37", "O 2.29 2.25 -2.16", "O 0.47 -3.53 -1.59", "Si -3.01 -0.41 -2.81", "H -0.24 -4.19 -1.54", "H 2.55 3.17 -2.02", "H -3.62 -1.26 -0.87", "Si -0.54 1.70 -4.20", "Si 0.91 -3.15 -3.17", "O -3.99 -1.34 -1.75", "O -0.31 -2.29 -3.74", "Si 2.42 1.51 -3.65"]}, "reacted": {"shape": "three-dimensional", "distances_between_neighbours_ang": [2.35, 2.38, 2.39, 2.39, 2.4, 2.41, 2.43, 2.45, 2.5], "each_atom's_nearest_in_the_slab_ang": ["O 2.18", "O 2.45", "O 2.24", "H 3.10", "O 4.04", "H 1.62, O 2.08"], "heights_over_the_clean_slab's_highest_atom_but_H_ang": [1.56, 0.8, 0.68, 3.45, 2.7, 1.41], "slab_bonds_parted": {"H–O": 1}, "largest_move_of_a_slab_atom_but_H_ang": 0.35, "bader_charge_e": 0.74, "atoms'_Hirshfeld_moments_muB": [0.7, 1.0, 0.6, 0.7, 0.6, 0.3], "moment_of_the_cell_muB": 4.0, "highest_filled_and_lowest_empty_level_on_the_mesh_from_the_vacuum_eV": [-4.35, -3.77], "distance_to_its_periodic_image_ang": 9.5, "atoms_from_its_middle_ang": ["Ir 0.16 -1.82 -0.20", "Ir 1.58 -0.05 -0.96", "Ir -0.37 1.50 -1.09", "Ir -0.49 -0.50 1.68", "Ir 0.90 1.23 0.93", "Ir -1.78 -0.36 -0.35"], "nearest_slab_atoms_ang": ["H -2.99 -1.35 0.05", "O -3.21 0.24 -1.72", "O 0.83 -3.14 -1.81", "O -1.46 1.93 -3.00", "O 2.22 -1.23 -3.02", "H -2.65 -2.58 -1.58", "H 0.60 -4.08 -1.84", "Si 0.97 -2.27 -3.21", "Si -2.81 0.93 -3.09", "Si -0.48 2.74 -4.05", "O 1.00 2.14 -3.93"]}}, "states_in_HSE06+D3(BJ)": {"flat": {"moment_of_the_cell_muB": 0.0, "highest_filled_and_lowest_empty_level_on_the_mesh_from_the_vacuum_eV": [-4.88, -3.63]}, "heaped": {"moment_of_the_cell_muB": 2.0, "highest_filled_and_lowest_empty_level_on_the_mesh_from_the_vacuum_eV": [-4.71, -3.52]}, "clean slab": {"band_edges_from_the_vacuum_on_a_2x2_mesh_through_Gamma_eV": [-9.17, -1.4]}, "D3's_part_of_heaped_less_flat_which_can_jump_with_coordination_eV": 0.24}, "lone_adatom": {"binding_against_the_free_atom_eV": {"r²SCAN+rVV10": 1.31, "PBEsol": 2.11, "rev-vdW-DF2": 1.53, "HSE06+D3(BJ)": 1.09}, "in_r²SCAN+rVV10": {"each_atom's_nearest_in_the_slab_ang": ["H 2.03, O 2.08, O 2.15"], "heights_over_the_clean_slab's_highest_atom_but_H_ang": [-0.08], "largest_move_of_a_slab_atom_but_H_ang": 0.75, "bader_charge_e": 0.01, "atoms'_Hirshfeld_moments_muB": [0.9], "moment_of_the_cell_muB": 1.0, "highest_filled_and_lowest_empty_level_on_the_mesh_from_the_vacuum_eV": [-4.35, -3.08]}}, "free_atom's_unpaired_electrons": {"r²SCAN+rVV10": 3.0, "PBEsol": 3.0, "rev-vdW-DF2": 3.0, "HSE06+D3(BJ)": 3.0}, "bulk_metal_cohesive_energy_eV": {"r²SCAN+rVV10": 7.58, "PBEsol": 8.38, "rev-vdW-DF2": 7.71}, "clean_slab_in_r²SCAN+rVV10": {"band_edges_from_the_vacuum_on_a_2x2_mesh_through_Gamma_eV": [-8.31, -1.59]}, "other_runs": "Those of the lone adatom, the clean slab and the other references are in this pair's record of two atoms, and each smaller cluster's in its own.", "notes_on_the_results": {"doubts": ["Under the lone adatom, a slab atom over 4.5 Å away moved by 1.3 Å, so its energy may include a change of the surface itself.", "Under the flat cluster of 5, a slab atom over 4.5 Å away moved by 1.5 Å, so its energy may include a change of the surface itself.", "Under the heaped cluster of 5, a slab atom over 4.5 Å away moved by 1.3 Å, so its energy may include a change of the surface itself.", "Under the heaped cluster, a slab atom over 4.5 Å away moved by 1.3 Å, so its energy may include a change of the surface itself.", "With 1, 2, 3, 4, 5 and 6 Ir a reacted structure lies lower in r²SCAN+rVV10, so the intact ones that the energies use are only metastable.", "The program questioned the state or energy of the flat cluster of 5 in r²SCAN+rVV10 (unconfirmed_state) and the heaped cluster in r²SCAN+rVV10 (unconfirmed_state)."]}, "run_times": ["relaxations with a learned potential, and not DFT, 4 runs (118 atoms): 2 to 45 s each on one shared H100.", "search for a cluster's structures on the learned potential PET-MAD-S v1.6.0 (118 atoms): 1,931 s on 8 vCPUs (AMD EPYC).", "search for a cluster's structures on the learned potential PET-OMat-S v1.0.0 (118 atoms): 1,276 s on 8 vCPUs (AMD EPYC).", "r²SCAN+rVV10 points of a first look at a cluster (first steps chosen on PET-MAD-S v1.6.0, corrected to them), in the DFT code, 5 runs (118 atoms): 344 to 791 s each on 8 vCPUs (AMD EPYC).", "r²SCAN+rVV10 points of a first look at a cluster (first steps chosen on PET-OMat-S v1.0.0, corrected to them), in the DFT code, 7 runs (118 atoms): 257 to 507 s each on 8 vCPUs (AMD EPYC, Intel Xeon).", "r²SCAN+rVV10 points of a first look at a cluster, in the DFT code, 7 runs (118 atoms): 266 to 544 s each on 8 vCPUs (AMD EPYC, Intel Xeon).", "r²SCAN+rVV10 points that relax a cluster (first steps chosen on PET-OMat-S v1.0.0, corrected to them), in the DFT code, 3 runs (118 atoms): 1,109 to 2,376 s each on 8 vCPUs (AMD EPYC, Intel Xeon).", "r²SCAN+rVV10 points that relax a cluster, in the DFT code, 4 runs (118 atoms): 223 to 397 s each on 8 vCPUs (AMD EPYC).", "r²SCAN+rVV10 points that relax a cluster, with the search for lower states (first steps chosen on PET-OMat-S v1.0.0, corrected to them), in the DFT code (118 atoms): 416 s on 16 vCPUs (AMD EPYC).", "r²SCAN+rVV10 points that relax a cluster, with the search for lower states, in the DFT code, 3 runs (118 atoms): 663 to 2,024 s each on 16 vCPUs (AMD EPYC, Intel Xeon).", "PBEsol points that relax a cluster, with the search for lower states (first steps chosen on PET-OMat-S v1.0.0, corrected to them), in the DFT code (118 atoms): 2,155 s on 16 vCPUs (Intel Xeon).", "rev-vdW-DF2 points that relax a cluster, with the search for lower states (first steps chosen on PET-OMat-S v1.0.0, corrected to them), in the DFT code (118 atoms): 2,639 s on 16 vCPUs (Intel Xeon).", "HSE06+D3(BJ) single point of a cluster on its slab, with the search for lower states, in the DFT code, 2 runs (118 atoms): 75 to 156 s each on one H200.", "r²SCAN+rVV10 single points of a cluster lifted off its slab, with the search for lower states, in the DFT code, 2 runs (6 atoms): 768 to 1,409 s each on 8 vCPUs (Intel Xeon).", "PBEsol points that relax a cluster, with the search for lower states, in the DFT code (118 atoms): 259 s on 16 vCPUs (AMD EPYC).", "rev-vdW-DF2 points that relax a cluster, with the search for lower states, in the DFT code (118 atoms): 277 s on 16 vCPUs (AMD EPYC)."]}